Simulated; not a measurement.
{"material": "P2₁/c Ca₃WO₆(001) on F-43m AlP(110)", "family": "junctions of semiconductors and insulators", "design": {"substrate": "AlP", "film": "Ca3WO6", "fit": 1}, "method": "One abrupt interface between two stoichiometric slabs in vacuum, at 0 K, with the film strained to the substrate. Indices are on the axes of each space group's standard setting. Each crystal was relaxed beforehand in r²SCAN+rVV10 in VASP. The learned potential PET-MAD ranked its faces and endings, and with D3 chose the arrangement, and but for magnetic metals and some other magnets set the film's thinning and inner displacements and each slab's far face, which DFT holds as they are. r²SCAN+rVV10 in our DFT code (PAW, 480 eV, dipole correction) relaxed up to 6 Å on each side of the interface, and the same atoms of each slab alone, for up to three pairs of endings. The values are those of the pair with the highest work of separation less the cost of its two cuts, which is the potential's less what the bare slabs gain in DFT. Band edges are those of the unstrained bulk crystals in HSE06, plus any spin–orbit shift from r²SCAN in VASP, lined up by the atoms' potentials in each slab's middle, and followed to the interface along any field there.", "check_against_measurements": {"summary": "The valence offsets were compared with published measurements on 103 pairs, whatever face was measured, and the conduction offsets on 40, many of them derived from measured gaps. They were 0.91 and 0.93 eV off (root mean square). Half of the valence offsets were within 0.38 eV, but 19 missed by over 1 eV, and the worst by 3.9 eV. Sorted afterwards, those with a face that is said to be made neutral by a partly filled plane, or with a warning of a field, did no better than predicting no change, and those with a gap of over 6 eV were about 1.2 eV off. The work and the dipole are unchecked. About a fifth of the library was added after this comparison: most of its magnets, ordered alloys and semimetals, every crystal of over 24 atoms, and those with Pr, Nd or a noble gas.", "properties": {"valence offset": {"bar": "missed, with a mean error in a change of 0.92 eV, against a bar of 0.35 and 1.76 for predicting no change", "least_change_taken_as_resolved": "0.95 eV"}, "conduction offset": {"bar": "missed, with a mean error in a change of 0.70 eV, against a bar of 0.35 and 1.42 for predicting no change", "least_change_taken_as_resolved": "0.95 eV"}}}, "known_limit": "Our DFT code often warns that a k-mesh, which is shifted off Γ, lacks the crystal's symmetry. For 107 bulk crystals with that warning, the HSE06 gaps were within 0.1 eV of VASP's. Its effect on the slabs is untested.", "warnings": ["Nothing tests how far the two crystals would react in time, or whether this interface could be grown. Other faces, endings or oxygen contents can give very different values."], "substrate": {"formula": "AlP", "space_group": "F-43m", "lattice_lengths_A": [5.464, 5.464, 5.464], "face": "(110)", "cells_in_the_ending": 1, "outer_planes_before_relaxing": "AlP, AlP at 1.9 Å", "on_the_relaxed_bare_face": "each element's outermost atom lies at a depth of 0.0 Å for P and 0.6 Å for Al", "hse06_gap_eV": 2.27, "r2scan_rvv10_gap_without_spin_orbit_coupling_eV": 1.86, "spin_orbit_coupling_included": false, "bare_ionisation_energy_eV": 6.28, "bare_electron_affinity_eV": 4.02}, "film": {"formula": "Ca3WO6", "space_group": "P2_1/c", "lattice_lengths_A": [5.518, 5.811, 9.664], "face": "(001)", "cells_in_the_ending": 1, "outer_planes_before_relaxing": "Ca₂O, O at 0.4 Å, O₂ at 1.7 Å, CaW at 2.2 Å", "on_the_relaxed_bare_face": "each element's outermost atom lies at a depth of 0.0 Å for O, 0.3 Å for Ca and 2.1 Å for W", "note": "The lattice lengths are the unstrained crystal's, and the bare levels the strained film's.", "hse06_gap_eV": 4.62, "r2scan_rvv10_gap_without_spin_orbit_coupling_eV": 3.63, "spin_orbit_coupling_included": true, "bare_ionisation_energy_eV": 6.07, "bare_electron_affinity_eV": 1.45}, "fit": "2 cells of Ca₃WO₆(001) on 3 of AlP(110), with [100] along [001], in 63.3 Å² and 160 atoms; the film is strained by −0.3% and −1.0% in the plane and +0.6% along its normal", "values": {"valence_offset_eV": -2.16, "conduction_offset_eV": 0.2, "work_of_separation_J_per_m2": 1.64, "shortest_distance_across_A": 1.77, "interface_dipole_eV": -2.37, "alignment": "straddling (type I), with the lower conduction edge in AlP and the higher valence edge in AlP"}, "standard_errors": {}, "definitions": {"valence_offset_eV": "The film's valence edge less the substrate's.", "conduction_offset_eV": "The film's conduction edge less the substrate's.", "work_of_separation_J_per_m2": "The energy to part the interface into two relaxed slabs, with the film still strained.", "shortest_distance_across_A": "The shortest distance between an atom of the substrate and one of the film.", "interface_dipole_eV": "How far joining raises the film's levels against the substrate's, from where a common vacuum level puts them."}, "search": ["the learned potential PET-MAD, with D3's dispersion, relaxed 32 placings of 2 pairs of endings, and has a work of separation of 1.68 J/m² for this one", "AlP ends, before relaxing and in one cell of its face, in AlP, AlP at 1.9 Å", "Ca₃WO₆ ends, before relaxing and in one cell of its face, in Ca₂O, O at 0.4 Å, O₂ at 1.7 Å, CaW at 2.2 Å"], "other_endings": ["in the same DFT with Ca₃WO₆ ending in O₂, CaW at 0.6 Å, O₂ at 1.1 Å, Ca₂O at 2.5 Å, which ranks 0.18 J/m² behind: valence offset −2.67 eV, conduction offset −0.32 eV, dipole −2.05 eV and work of separation 1.46 J/m², with a bare ionisation energy of 6.90 eV for Ca₃WO₆ and O–Al nearest across (its joined cell's furthest atom, of O, moved 0.78 Å)"], "bonding": "shortest distance across 1.77 Å (O–Al, the film's atom first); contacts within 1.17 times their covalent radii and 0.7 Å of both atoms' shortest: O–Al 3.2 per nm² at 1.77–1.79 Å, Ca–P 7.9 per nm² at 2.77–3.28 Å, Ca–Al 1.6 per nm² at 3.23 Å", "structure": {"cell_A": [[0.0, 5.464, 0.0], [-11.59, 0.0, 0.0], [0.0, 0.0, 51.84]], "symbols": "Al P Al P Al P Al P Al P Al P Al P Al P Al P Al P Al P Al P Al P Al P Al P Al P Al P Al P Al P Al P Al P Al P Al P Al P Al P Al P Al P Al P Al P Al P O O Ca W O O O Ca Ca O O O Ca W O O O Ca Ca O O O Ca W O O O Ca Ca O O O Ca W O O O Ca Ca O O O Ca W O O O Ca Ca O O O Ca W O O O Ca Ca O O O Ca W O O O Ca Ca O O O Ca W O O O Ca Ca O O O Ca W O O O Ca Ca O O O Ca W O O O Ca Ca O", "substrate_atoms": 60, "positions_from_the_learned_potential_A": [[-5.8, 2.33, 7.28], [-7.73, 1.22, 6.68], [-7.73, 0.0, 8.7], [-5.8, 4.1, 8.79], [-5.79, 2.72, 10.73], [-7.73, 1.34, 10.69], [-7.73, 0.0, 12.64], [-5.8, 4.1, 12.64], [-5.8, 2.73, 14.57], [-7.73, 1.37, 14.57], [-7.73, 0.0, 16.5], [-5.8, 4.1, 16.5], [-5.8, 2.73, 18.43], [-7.73, 1.37, 18.43], [-7.76, 0.02, 20.4], [-5.82, 4.1, 20.33], [-5.84, 2.68, 22.22], [-7.76, 1.37, 22.36], [-7.53, 5.43, 24.29], [-5.73, 3.95, 24.16], [-1.94, 2.33, 7.28], [-3.87, 1.22, 6.68], [-3.86, 0.0, 8.7], [-1.93, 4.1, 8.79], [-1.93, 2.72, 10.73], [-3.86, 1.34, 10.69], [-3.86, 0.0, 12.64], [-1.93, 4.1, 12.64], [-1.93, 2.73, 14.57], [-3.86, 1.37, 14.57], [-3.86, 0.0, 16.5], [-1.93, 4.1, 16.5], [-1.93, 2.73, 18.43], [-3.86, 1.37, 18.43], [-3.86, 5.41, 20.27], [-1.9, 4.1, 20.34], [-1.88, 2.68, 22.22], [-3.86, 1.38, 22.14], [-3.84, 4.99, 23.48], [-1.95, 3.92, 24.19], [-9.66, 2.33, 7.28], [-0.0, 1.22, 6.68], [-0.0, 0.0, 8.7], [-9.66, 4.1, 8.79], [-9.66, 2.72, 10.73], [-11.59, 1.34, 10.69], [0.0, 0.0, 12.64], [-9.66, 4.1, 12.64], [-9.66, 2.73, 14.57], [0.0, 1.37, 14.57], [0.0, 0.0, 16.5], [-9.66, 4.1, 16.5], [-9.66, 2.73, 18.43], [0.0, 1.37, 18.43], [-11.55, 0.02, 20.42], [-9.66, 4.07, 20.4], [-9.67, 2.81, 22.45], [-11.57, 1.37, 22.41], [-0.14, 5.43, 24.38], [-9.68, 4.2, 24.33], [-10.75, 1.66, 45.16], [-2.44, 0.94, 44.63], [-0.49, 5.28, 44.6], [-3.56, 2.3, 44.19], [-10.44, 3.91, 43.88], [-2.05, 3.49, 44.01], [-9.74, 1.71, 42.51], [-3.13, 5.02, 42.52], [-0.39, 2.65, 42.46], [-0.89, 0.36, 42.28], [-10.65, 4.29, 40.98], [-1.7, 3.68, 40.9], [-3.57, 2.5, 40.38], [-0.64, 5.24, 40.46], [-11.23, 1.33, 40.04], [-2.26, 0.67, 39.88], [-0.34, 4.61, 38.64], [-1.0, 2.41, 38.49], [-9.69, 5.34, 38.39], [-3.24, 3.14, 38.24], [-10.94, 1.61, 37.02], [-2.53, 0.95, 36.85], [-0.65, 5.25, 36.44], [-3.55, 2.52, 36.44], [-10.36, 4.08, 36.02], [-1.95, 3.43, 35.86], [-9.66, 1.89, 34.64], [-3.2, 5.16, 34.48], [-0.3, 2.62, 34.38], [-0.96, 0.42, 34.23], [-10.63, 4.36, 33.0], [-1.65, 3.7, 32.83], [-3.55, 2.54, 32.43], [-0.65, 5.27, 32.43], [-11.23, 1.38, 32.02], [-2.26, 0.72, 31.86], [-0.37, 4.65, 30.63], [-1.02, 2.46, 30.5], [-9.7, 5.37, 30.45], [-3.27, 3.16, 30.16], [-10.92, 1.59, 29.17], [-2.53, 0.98, 28.75], [-0.62, 5.33, 28.44], [-3.56, 2.56, 28.33], [-10.45, 4.07, 28.12], [-1.94, 3.48, 27.77], [-9.75, 1.93, 26.8], [-3.0, 5.27, 26.58], [-0.2, 2.71, 26.34], [-0.61, 0.49, 26.02], [-4.95, 1.66, 45.16], [-8.24, 0.94, 44.63], [-6.28, 5.28, 44.6], [-9.36, 2.3, 44.19], [-4.64, 3.91, 43.88], [-7.85, 3.49, 44.01], [-3.94, 1.71, 42.51], [-8.92, 5.02, 42.52], [-6.19, 2.65, 42.46], [-6.68, 0.36, 42.28], [-4.85, 4.29, 40.98], [-7.5, 3.68, 40.9], [-9.36, 2.5, 40.38], [-6.43, 5.24, 40.46], [-5.44, 1.33, 40.04], [-8.05, 0.67, 39.88], [-6.13, 4.61, 38.64], [-6.8, 2.41, 38.49], [-3.89, 5.34, 38.39], [-9.03, 3.14, 38.24], [-5.14, 1.61, 37.02], [-8.32, 0.95, 36.85], [-6.45, 5.25, 36.44], [-9.34, 2.52, 36.44], [-4.57, 4.08, 36.02], [-7.75, 3.43, 35.86], [-3.86, 1.89, 34.64], [-9.0, 5.16, 34.48], [-6.1, 2.62, 34.38], [-6.76, 0.42, 34.23], [-4.84, 4.36, 33.0], [-7.45, 3.7, 32.83], [-9.34, 2.54, 32.43], [-6.44, 5.27, 32.43], [-5.44, 1.38, 32.02], [-8.05, 0.72, 31.86], [-6.12, 4.67, 30.61], [-6.79, 2.45, 30.49], [-3.88, 5.39, 30.38], [-9.0, 3.2, 30.28], [-5.21, 1.69, 28.94], [-8.3, 0.98, 28.87], [-6.43, 5.26, 28.4], [-9.37, 2.54, 28.5], [-4.55, 4.14, 27.87], [-7.78, 3.5, 27.88], [-3.95, 1.82, 26.65], [-9.1, 5.29, 26.83], [-6.19, 2.46, 26.53], [-7.17, 0.56, 25.92]], "relaxed_positions_A": [[-5.8, 2.33, 7.28], [-7.73, 1.22, 6.68], [-7.73, 0.0, 8.7], [-5.8, 4.1, 8.79], [-5.79, 2.72, 10.73], [-7.73, 1.34, 10.69], [-7.73, 0.0, 12.64], [-5.8, 4.1, 12.64], [-5.8, 2.73, 14.57], [-7.73, 1.37, 14.57], [-7.73, 0.0, 16.5], [-5.8, 4.1, 16.5], [-5.8, 2.73, 18.43], [-7.73, 1.37, 18.43], [-7.76, 0.02, 20.41], [-5.82, 4.1, 20.34], [-5.84, 2.69, 22.24], [-7.76, 1.37, 22.39], [-7.53, 5.44, 24.32], [-5.71, 3.96, 24.18], [-1.94, 2.33, 7.28], [-3.87, 1.22, 6.68], [-3.86, 0.0, 8.7], [-1.93, 4.1, 8.79], [-1.93, 2.72, 10.73], [-3.86, 1.34, 10.69], [-3.86, 0.0, 12.64], [-1.93, 4.1, 12.64], [-1.93, 2.73, 14.57], [-3.86, 1.37, 14.57], [-3.86, 0.0, 16.5], [-1.93, 4.1, 16.5], [-1.93, 2.73, 18.43], [-3.86, 1.37, 18.43], [-3.86, 5.41, 20.28], [-1.9, 4.11, 20.35], [-1.87, 2.69, 22.23], [-3.85, 1.39, 22.15], [-3.83, 5.01, 23.49], [-1.96, 3.91, 24.22], [-9.66, 2.33, 7.28], [-0.0, 1.22, 6.68], [-0.0, 0.0, 8.7], [-9.66, 4.1, 8.79], [-9.66, 2.72, 10.73], [-11.59, 1.34, 10.69], [0.0, 0.0, 12.64], [-9.66, 4.1, 12.64], [-9.66, 2.73, 14.57], [0.0, 1.37, 14.57], [0.0, 0.0, 16.5], [-9.66, 4.1, 16.5], [-9.66, 2.73, 18.43], [0.0, 1.37, 18.43], [-11.55, 0.03, 20.43], [-9.66, 4.07, 20.41], [-9.66, 2.81, 22.45], [-11.56, 1.36, 22.43], [-0.15, 5.42, 24.41], [-9.67, 4.19, 24.35], [-10.75, 1.66, 45.19], [-2.45, 0.94, 44.66], [-0.49, 5.28, 44.63], [-3.57, 2.3, 44.22], [-10.44, 3.91, 43.9], [-2.06, 3.49, 44.03], [-9.74, 1.71, 42.54], [-3.14, 5.02, 42.54], [-0.4, 2.65, 42.48], [-0.9, 0.37, 42.3], [-10.65, 4.29, 41.0], [-1.71, 3.68, 40.92], [-3.58, 2.5, 40.4], [-0.64, 5.24, 40.49], [-11.24, 1.33, 40.06], [-2.26, 0.67, 39.9], [-0.35, 4.61, 38.67], [-1.01, 2.41, 38.52], [-9.7, 5.34, 38.42], [-3.24, 3.14, 38.26], [-10.95, 1.61, 37.04], [-2.53, 0.96, 36.87], [-0.66, 5.25, 36.46], [-3.55, 2.52, 36.46], [-10.37, 4.08, 36.05], [-1.96, 3.43, 35.88], [-9.66, 1.89, 34.66], [-3.21, 5.16, 34.5], [-0.31, 2.62, 34.41], [-0.97, 0.42, 34.25], [-10.64, 4.36, 33.02], [-1.66, 3.7, 32.85], [-3.56, 2.54, 32.45], [-0.66, 5.27, 32.45], [-11.24, 1.38, 32.05], [-2.26, 0.72, 31.88], [-0.37, 4.65, 30.65], [-1.02, 2.46, 30.52], [-9.7, 5.36, 30.46], [-3.28, 3.15, 30.2], [-10.92, 1.6, 29.18], [-2.53, 0.98, 28.78], [-0.62, 5.33, 28.46], [-3.57, 2.56, 28.36], [-10.43, 4.09, 28.18], [-1.94, 3.47, 27.8], [-9.75, 1.94, 26.82], [-3.0, 5.27, 26.6], [-0.22, 2.71, 26.35], [-0.6, 0.48, 26.06], [-4.96, 1.66, 45.19], [-8.25, 0.94, 44.66], [-6.29, 5.28, 44.63], [-9.36, 2.3, 44.22], [-4.65, 3.91, 43.9], [-7.86, 3.49, 44.03], [-3.95, 1.71, 42.54], [-8.93, 5.02, 42.54], [-6.2, 2.65, 42.48], [-6.69, 0.37, 42.3], [-4.86, 4.29, 41.0], [-7.51, 3.68, 40.92], [-9.37, 2.5, 40.4], [-6.44, 5.24, 40.49], [-5.45, 1.33, 40.06], [-8.06, 0.67, 39.9], [-6.14, 4.61, 38.67], [-6.8, 2.41, 38.52], [-3.9, 5.34, 38.42], [-9.04, 3.14, 38.26], [-5.15, 1.61, 37.04], [-8.33, 0.96, 36.87], [-6.45, 5.25, 36.46], [-9.35, 2.52, 36.46], [-4.58, 4.08, 36.05], [-7.75, 3.43, 35.88], [-3.87, 1.89, 34.66], [-9.0, 5.16, 34.5], [-6.1, 2.62, 34.41], [-6.76, 0.42, 34.25], [-4.85, 4.36, 33.02], [-7.46, 3.7, 32.85], [-9.35, 2.54, 32.45], [-6.45, 5.27, 32.45], [-5.45, 1.38, 32.05], [-8.06, 0.72, 31.88], [-6.13, 4.67, 30.63], [-6.8, 2.45, 30.51], [-3.89, 5.39, 30.39], [-9.01, 3.2, 30.31], [-5.21, 1.68, 28.97], [-8.3, 0.98, 28.89], [-6.43, 5.26, 28.4], [-9.37, 2.54, 28.52], [-4.54, 4.15, 27.92], [-7.78, 3.49, 27.91], [-3.95, 1.82, 26.68], [-9.12, 5.3, 26.83], [-6.2, 2.46, 26.53], [-7.17, 0.55, 25.96]], "largest_force_eV_per_A": 0.051}, "run_times": ["structure search with the learned potential PET-MAD and D3 (160 atoms): 364 s on 16 vCPUs (AMD EPYC).", "r²SCAN+rVV10 potentials and edges of a bulk crystal in our DFT code, 2 runs (2 to 20 atoms): 10 to 12 s each on 16 vCPUs (AMD EPYC, Intel Xeon).", "HSE06 band edges of a bulk crystal in our DFT code (2 atoms): 4 s on 16 vCPUs (AMD EPYC).", "HSE06 band edges of a bulk crystal in our DFT code (20 atoms): 14 s on 60 vCPUs (Intel Xeon).", "r²SCAN+rVV10 relaxation of a slab in our DFT code, 5 runs (60 to 160 atoms): 47 to 874 s each on 16 vCPUs (Intel Xeon).", "r²SCAN+rVV10 single point of a slab in our DFT code, 5 runs (60 to 160 atoms): 26 to 194 s each on 16 vCPUs (Intel Xeon)."]}